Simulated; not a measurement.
{"property": "local vibrational modes of a defect", "host": "rutile GeO₂", "formula": "GeO2", "defect": "Al on a site of Ge paired with N on a site of O", "symbol": "Al_Ge–N_O", "charge": "+4", "space_group_of_the_host": "P4_2/mnm", "series": ["Local modes of N on a site of O paired with another defect, in rutile GeO₂", "Local modes of Al_Ge–N_O in rutile GeO₂, by charge", "Local modes of Al_Ge–N_O(+4) across hosts"], "method": "Every value is calculated by DFT, and not measured, in the plane-wave PAW program VASP 6.6.1, and is in the meta-GGA r²SCAN unless it's under another method's name. The cell has 84 sites, on the lattice of r²SCAN in our DFT code, with one mean-value k-point, a cutoff of 500 eV and the PAW files Al, Ge_d, N_GW_new and O_GW_new. Its charge has a uniform background, and its forces no correction for that. Each run began with a rough one in PBEsol, from neutral atoms, whose mismatch in charge can set off a BRMIX warning there. The form and spin that it starts from were the lowest at this charge in HSE06, in a search of many sites, shapes and spins in our DFT code, on an earlier build, in which this charge is stable for some Fermi levels. That leaves out states whose carrier spreads into the host's bands. Such a search misses a lower form in about 4% of cases. r²SCAN relaxed that start, and moved each light atom (N#1 and Al#2) by ±0.02 Å along three axes. The other force constants began as the perfect supercell's in r²SCAN, with guessed springs for new bonds. Those that a local mode needs were then calculated, by further moves along it, until at least 95% of it lay along calculated moves. That analysis is by our own code. To compare methods, the screened hybrid HSE06 and the GGAs PBEsol and RPBE were each set to relax the defect in that cell, and to move it there along the highest of those modes, up to three (only the highest of a degenerate set), allowing for a small change in their shape. All keep that one lattice. Each method's own would change its values. There is no dispersion term, spin–orbit coupling, temperature or zero-point expansion of the lattice.", "lab_check": "For modes of heavier atoms, r²SCAN passed a check against 45 measured lines in semiconductors, with none in an oxide. It found no mode for one. Its harmonic values of the rest were 2.0% off on average and 9% at worst, and its changes between defects in one host were 8% off, with the right sign in 269 of the 270 that were over 3%. HSE06 was about 2% off, and PBEsol and RPBE 3 to 4% too low. Over both H and heavier atoms, 45 isotope shifts were 4.6% off. Most of the measured lines were read in abstracts, reviews and tables, and no mode in a gap of the host's bands was among them.", "known_error": "In 95 defects in oxides, nitrides and other crystals with wide gaps, a cell of about twice this size changed local modes by 0.5% on average and 2.6% at most, but for one that relaxed otherwise. A 2×2×2 k-mesh changed those of about 120 defects by 0.2% on average and 3% at most. Harder PAW files at 950 eV changed 115 defects' modes by 0.5% on average and 7% at most. Moving every atom changed three defects' by at most 0.2%. A mode near a band's edge can count as local in one cell and not in another, and one can be missed if it's weakly localised, above all in a gap, or if it lies mostly on a displaced neighbour. Under 1,000 cm⁻¹ HSE06's values, which come from its forces, are now and then rough. ", "definitions": "A local mode here lies outside the perfect crystal's phonon bands (over 1% above their top, or in a gap and 2.5% clear of them), and has at least 30% of its kinetic energy on the light atoms and their neighbours. The defect's other atoms may have modes of their own, which are given apart, and only where they were calculated and lie over 2% above the bands. The point group is that of the atoms within about 3 Å of the defect, to 0.05 Å. Modes that it makes degenerate are given as one, at their mean, since the cell's shape and its k-points can split them, and can lower the point group too. Wavenumbers are harmonic unless they're called anharmonic, and are for each element's commonest isotope. Whether a mode shows in infrared absorption or Raman scattering isn't calculated. A light atom's force constants and own wavenumbers are with every other atom held, along its three principal axes, and aren't lines of a spectrum. Its quartiles are those of the wavenumbers among which its kinetic energy along that axis is shared once all atoms move. Inside the host's bands these are rough, since they rest mostly on the perfect crystal's force constants, and are no sharp lines. A small v is a vacancy.", "notes": ["The perfect host's force constants were calculated with the PAW file Ge_d_GW in place of Ge_d.", "In the search this charge was not stable in r²SCAN, so it may not occur in equilibrium.", "The calculated moves show that the defect has a further mode above the host's bands. It has no value here, as it lies mostly on other atoms, or wasn't calculated in full.", "It may have further local modes, whose calculation didn't settle."], "structure_in_r²SCAN": {"shape": "One N lies between the sites, with 2 O at 1.26 to 1.27 Å. One Al lies between the sites, with 4 O at 1.70 to 1.81 Å. A 6-fold site of Ge is empty, 1.18 Å from the N and 1.51 Å from the Al. A 3-fold site of O is empty, 1.72 Å from the N and 2.95 Å from the Al. The two empty sites are 1.88 Å apart. Those two atoms are 2.68 Å apart.", "point_group": "C1", "atoms_Å": {"N#1": "0.000 0.000 0.000", "Al#2": "2.653 -0.364 0.114", "O#3": "-0.182 -1.250 -0.008", "O#4": "0.164 0.516 -1.154", "O#5": "2.507 1.330 0.100", "O#6": "2.008 -1.023 1.591", "O#7": "2.084 -1.067 -1.385", "O#8": "4.106 -1.443 0.128", "O#9": "4.260 2.954 0.090"}, "largest_force_left_eV/Å": 0.009}, "electrons_in_r²SCAN": {"net_spin_μB": 0, "least_gap_within_one_spin_at_the_k_point_eV": 1.92, "energies_of_other_net_spins_above_it_unrelaxed_eV": {"2 μB": 1.93}}, "top_of_the_host's_phonon_bands_in_r²SCAN": "864 cm⁻¹, from the force constants of a perfect cell of 144 sites. Those lack the long-range field of the longest longitudinal optical waves, which may lie higher, or in a gap. Without that field a gap among the optical bands can also close, and a mode in it then isn't listed.", "local_modes": [{"r²SCAN_wavenumber_cm⁻¹": 1258, "degeneracy": 1, "lies": "46% above the host's phonon bands", "shares_of_its_kinetic_energy": {"N#1": 0.51, "O#3": 0.33, "O#4": 0.15}, "moves_for_a_longest_of_1": {"N#1": "0.08 0.71 0.70", "O#3": "-0.11 -0.72 -0.16", "O#4": "0.08 0.07 -0.50"}, "changes_of_bonds_with_those_moves": {"N#1–O#3": 1.44, "N#1–O#4": 0.83}, "direction_of_N#1's_move": "45° from the c axis", "isotopes_in_r²SCAN": [{"change": "¹⁵N in place of ¹⁴N at N#1", "wavenumber_cm⁻¹": 1237, "shift_cm⁻¹": -21.5}, {"change": "¹⁸O in place of ¹⁶O at O#3", "wavenumber_cm⁻¹": 1237, "shift_cm⁻¹": -21.3}], "by_method_cm⁻¹": {"r²SCAN": 1258, "HSE06": 1364, "PBEsol": 1224, "RPBE": 1213}, "methods'_range_as_%_of_their_mean": 11.9}, {"r²SCAN_wavenumber_cm⁻¹": 1163, "degeneracy": 1, "lies": "35% above the host's phonon bands", "motion": "N#1 moves to and fro between O#3 and O#4, lengthening one distance as it shortens the other: an asymmetric stretch.", "shares_of_its_kinetic_energy": {"N#1": 0.64, "O#4": 0.22, "O#3": 0.09}, "moves_for_a_longest_of_1": {"N#1": "-0.15 -0.70 0.70", "O#3": "0.05 0.35 -0.06", "O#4": "0.08 0.16 -0.52", "O#7": "-0.03 0.05 -0.03"}, "changes_of_bonds_with_those_moves": {"N#1–O#3": -1.06, "N#1–O#4": 1.48}, "direction_of_N#1's_move": "46° from the c axis", "isotopes_in_r²SCAN": [{"change": "¹⁵N in place of ¹⁴N at N#1", "wavenumber_cm⁻¹": 1138, "shift_cm⁻¹": -25.1}, {"change": "¹⁸O in place of ¹⁶O at O#4", "wavenumber_cm⁻¹": 1147, "shift_cm⁻¹": -15.8}], "by_method_cm⁻¹": {"r²SCAN": 1163, "HSE06": 1296, "PBEsol": 1160, "RPBE": 1127}, "methods'_range_as_%_of_their_mean": 14.2}, {"r²SCAN_wavenumber_cm⁻¹": 961, "degeneracy": 1, "lies": "11% above the host's phonon bands", "motion": "It mainly stretches O#5–Al#2.", "shares_of_its_kinetic_energy": {"O#5": 0.54, "Al#2": 0.26, "O#9": 0.1}, "moves_for_a_longest_of_1": {"Al#2": "0.05 -0.53 0.01", "O#5": "0.12 0.99 0.00", "O#6": "0.05 0.03 -0.11", "O#7": "0.03 0.03 0.08", "O#8": "-0.08 0.09 0.00", "O#9": "-0.32 -0.29 0.01"}, "changes_of_bonds_with_those_moves": {"Al#2–O#5": 1.51, "Al#2–O#6": -0.32, "Al#2–O#7": -0.28, "Al#2–O#8": -0.47}, "direction_of_Al#2's_move": "89° from the c axis", "isotopes_in_r²SCAN": [{"change": "¹⁸O in place of ¹⁶O at O#5", "wavenumber_cm⁻¹": 933, "shift_cm⁻¹": -27.6}], "by_method_cm⁻¹": {"r²SCAN": 961, "HSE06": 959, "PBEsol": 929, "RPBE": 931}, "methods'_range_as_%_of_their_mean": 3.4}, {"r²SCAN_wavenumber_cm⁻¹": 886, "degeneracy": 1, "lies": "3% above the host's phonon bands, but so near them that the longest longitudinal optical waves, which the cell lacks, may reach it", "motion": "It mainly stretches O#6–Al#2.", "shares_of_its_kinetic_energy": {"O#6": 0.48, "Al#2": 0.16, "O#7": 0.07}, "moves_for_a_longest_of_1": {"N#1": "0.00 -0.04 0.03", "Al#2": "0.07 0.03 -0.44", "O#4": "-0.01 0.05 -0.03", "O#5": "0.03 0.10 0.03", "O#6": "-0.40 -0.08 0.91", "O#7": "0.14 0.08 0.33", "O#8": "0.06 0.00 -0.03", "O#9": "-0.08 -0.07 0.02"}, "changes_of_bonds_with_those_moves": {"Al#2–O#6": 1.36, "Al#2–O#7": -0.7}, "isotopes_in_r²SCAN": [{"change": "¹⁸O in place of ¹⁶O at O#6", "no_value": "It then mixes with other modes, or no longer counts as local."}]}], "light_atoms_in_r²SCAN": [{"atom": "N#1", "neighbours_Å": {"O#3": 1.263, "O#4": 1.275}, "angle_between_them_°": 114, "principal_axes": [{"axis": "0.13 0.92 0.36", "force_constant_eV/Å²": 48.6, "own_wavenumber_cm⁻¹": 972, "quartiles_cm⁻¹": [330, 1160, 1260]}, {"axis": "0.09 0.35 -0.93", "force_constant_eV/Å²": 46.5, "own_wavenumber_cm⁻¹": 951, "quartiles_cm⁻¹": [250, 1160, 1160]}, {"axis": "0.99 -0.15 0.04", "force_constant_eV/Å²": 9.63, "own_wavenumber_cm⁻¹": 432, "quartiles_cm⁻¹": [330, 430, 490]}]}, {"atom": "Al#2", "neighbours_Å": {"O#5": 1.7, "O#6": 1.741, "O#7": 1.751, "O#8": 1.81}, "principal_axes": [{"axis": "-0.17 0.99 -0.01", "force_constant_eV/Å²": 42.9, "own_wavenumber_cm⁻¹": 657, "quartiles_cm⁻¹": [350, 600, 960]}, {"axis": "0.03 0.00 -1.00", "force_constant_eV/Å²": 31.1, "own_wavenumber_cm⁻¹": 560, "quartiles_cm⁻¹": [300, 460, 700]}, {"axis": "0.98 0.17 0.03", "force_constant_eV/Å²": 15.2, "own_wavenumber_cm⁻¹": 392, "quartiles_cm⁻¹": [120, 250, 450]}]}], "bonds_by_method_Å": {"mean from N#1 to O#3 and O#4": {"r²SCAN": 1.269, "HSE06": 1.25, "PBEsol": 1.274, "RPBE": 1.281}, "mean from Al#2 to O#5, O#6 and O#7": {"r²SCAN": 1.731, "HSE06": 1.733, "PBEsol": 1.744, "RPBE": 1.748}}, "host_crystal": {"primitive_cell_Å": ["0.0000 0.0000 2.8701", "4.4116 0.0000 0.0000", "0.0000 4.4116 0.0000"], "supercell_matrices": {"84 sites": [[3, -1, 0], [0, -2, -1], [-1, 1, -2]]}}, "run_times": ["r²SCAN relaxation, force constants and local modes, in VASP, in the small cell (84 atoms): 9,886 s on 16 vCPUs (AMD EPYC).", "HSE06 relaxation and displacements, in VASP, in the small cell (84 atoms): 6,885 s on 32 vCPUs (AMD EPYC).", "PBEsol relaxation and displacements, in VASP, in the small cell (84 atoms): 807 s on 16 vCPUs (Intel Xeon).", "RPBE relaxation and displacements, in VASP, in the small cell (84 atoms): 881 s on 16 vCPUs (AMD EPYC).", "r²SCAN single point at another spin, in VASP, in the small cell (84 atoms): 209 s on 16 vCPUs (AMD EPYC)."]}